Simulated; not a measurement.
{"material": "I-42m Ag₂ZnSnS₄(001) on I4/mmm Sr₂ZnN₂(001)", "family": "junctions of semiconductors and insulators", "design": {"substrate": "Sr2ZnN2", "film": "Ag2ZnSnS4", "fit": 1}, "method": "One abrupt interface between two stoichiometric slabs in vacuum, at 0 K, with the film strained to the substrate. Indices are on the axes of each space group's standard setting. Each crystal was relaxed beforehand in r²SCAN+rVV10 in VASP. The learned potential PET-MAD ranked its faces and endings, and with D3 chose the arrangement, and but for magnetic metals and some other magnets set the film's thinning and inner displacements and each slab's far face, which DFT holds as they are. r²SCAN+rVV10 in our DFT code (PAW, 480 eV, dipole correction) relaxed up to 6 Å on each side of the interface, and the same atoms of each slab alone, for up to three pairs of endings. The values are those of the pair with the highest work of separation less the cost of its two cuts, which is the potential's less what the bare slabs gain in DFT. Band edges are those of the unstrained bulk crystals in HSE06, plus any spin–orbit shift from r²SCAN in VASP, lined up by the atoms' potentials in each slab's middle, and followed to the interface along any field there.", "check_against_measurements": {"summary": "The valence offsets were compared with published measurements on 103 pairs, whatever face was measured, and the conduction offsets on 40, many of them derived from measured gaps. They were 0.91 and 0.93 eV off (root mean square). Half of the valence offsets were within 0.38 eV, but 19 missed by over 1 eV, and the worst by 3.9 eV. Sorted afterwards, those with a face that is said to be made neutral by a partly filled plane, or with a warning of a field, did no better than predicting no change, and those with a gap of over 6 eV were about 1.2 eV off. The work and the dipole are unchecked. About a fifth of the library was added after this comparison: most of its magnets, ordered alloys and semimetals, every crystal of over 24 atoms, and those with Pr, Nd or a noble gas.", "properties": {"valence offset": {"bar": "missed, with a mean error in a change of 0.92 eV, against a bar of 0.35 and 1.76 for predicting no change", "least_change_taken_as_resolved": "0.95 eV"}, "conduction offset": {"bar": "missed, with a mean error in a change of 0.70 eV, against a bar of 0.35 and 1.42 for predicting no change", "least_change_taken_as_resolved": "0.95 eV"}}}, "warnings": ["Nothing tests how far the two crystals would react in time, or whether this interface could be grown. Other faces, endings or oxygen contents can give very different values."], "caution": "Some of these results are doubtful; see the notes after them.", "substrate": {"formula": "Sr2ZnN2", "space_group": "I4/mmm", "lattice_lengths_A": [3.841, 3.841, 12.784], "face": "(001)", "cells_in_the_ending": 1, "outer_planes_before_relaxing": "SrN, Zn at 2.0 Å", "on_the_relaxed_bare_face": "each element's outermost atom lies at a depth of 0.0 Å for Sr, 0.2 Å for N and 2.1 Å for Zn", "hse06_gap_eV": 1.62, "r2scan_rvv10_gap_without_spin_orbit_coupling_eV": 1.08, "spin_orbit_coupling_included": true, "bare_ionisation_energy_eV": 2.21, "bare_electron_affinity_eV": 0.59}, "film": {"formula": "Ag2ZnSnS4", "space_group": "I-42m", "lattice_lengths_A": [5.451, 5.451, 12.152], "face": "(001)", "cells_in_the_ending": 1, "outer_planes_before_relaxing": "Ag, S₂ at 1.6 Å (the cut goes through a plane of Ag₂, and leaves it partly filled, with Ag)", "on_the_relaxed_bare_face": "each element's outermost atom lies at a depth of 0.0 Å for Ag, 0.4 Å for S, 1.8 Å for Zn and 1.9 Å for Sn", "note": "The lattice lengths are the unstrained crystal's, and the bare levels the strained film's.", "hse06_gap_eV": 1.32, "r2scan_rvv10_gap_without_spin_orbit_coupling_eV": 0.64, "spin_orbit_coupling_included": true, "bare_ionisation_energy_eV": 5.61, "bare_electron_affinity_eV": 4.28}, "fit": "1 cell of Ag₂ZnSnS₄(001) on 2 of Sr₂ZnN₂(001), with [100] along [1-10], in 29.5 Å² and 72 atoms; the film is strained by −0.3% and −0.3% in the plane and +0.4% along its normal", "values": {"valence_offset_eV": -1.16, "conduction_offset_eV": -1.45, "work_of_separation_J_per_m2": 1.06, "shortest_distance_across_A": 2.17, "interface_dipole_eV": 2.24, "alignment": "staggered (type II), with the lower conduction edge in Ag₂ZnSnS₄ and the higher valence edge in Sr₂ZnN₂"}, "standard_errors": {"valence_offset_eV": 0.2, "conduction_offset_eV": 0.2, "interface_dipole_eV": 0.2}, "definitions": {"valence_offset_eV": "The film's valence edge less the substrate's.", "conduction_offset_eV": "The film's conduction edge less the substrate's.", "work_of_separation_J_per_m2": "The energy to part the interface into two relaxed slabs, with the film still strained.", "shortest_distance_across_A": "The shortest distance between an atom of the substrate and one of the film.", "interface_dipole_eV": "How far joining raises the film's levels against the substrate's, from where a common vacuum level puts them.", "standard_errors": "Rough allowances for tied endings, a field in a slab, charge in r²SCAN's bands or a semimetal's gap on the k-mesh. They aren't statistical, and leave out the method's own error."}, "search": ["the learned potential PET-MAD, with D3's dispersion, relaxed 32 placings, and has a work of separation of 1.08 J/m² for this one", "Sr₂ZnN₂ ends, before relaxing and in one cell of its face, in SrN, Zn at 2.0 Å", "Ag₂ZnSnS₄ ends, before relaxing and in one cell of its face, in Ag, S₂ at 1.6 Å (the cut goes through a plane of Ag₂, and leaves it partly filled, with Ag)"], "other_endings": [], "bonding": "shortest distance across 2.17 Å (Ag–N, the film's atom first); contacts within 1.17 times their covalent radii and 0.7 Å of both atoms' shortest: Ag–N 3.4 per nm² at 2.17 Å, S–Sr 6.8 per nm² at 3.12 Å", "structure": {"cell_A": [[3.841, 3.841, 0.0], [-3.841, 3.841, 0.0], [0.0, 0.0, 61.44]], "symbols": "Sr N Zn N Sr Sr N Zn N Sr Sr N Zn N Sr Sr N Zn N Sr Sr N Zn N Sr Sr N Zn N Sr Sr N Zn N Sr Sr N Zn N Sr Ag S S Zn Sn S S Ag Ag S S Zn Sn S S Ag Ag S S Zn Sn S S Ag Ag S S Zn Sn S S Ag", "substrate_atoms": 40, "positions_from_the_learned_potential_A": [[-3.84, 3.84, 6.71], [-1.92, 5.76, 7.0], [-1.92, 5.76, 8.82], [1.92, 1.92, 10.64], [3.84, 3.84, 10.83], [1.92, 1.92, 13.17], [-0.0, 7.68, 13.37], [3.84, 3.84, 15.19], [3.84, 3.84, 17.02], [1.92, 1.92, 17.22], [3.84, 3.84, 19.56], [1.92, 1.92, 19.76], [1.92, 1.92, 21.58], [1.92, 1.92, 23.41], [3.84, 3.84, 23.61], [-1.92, 5.76, 25.96], [-0.0, 0.01, 26.06], [0.02, 7.63, 27.88], [0.03, 7.55, 29.67], [-1.94, 5.71, 30.12], [0.01, 3.84, 6.71], [-1.92, 1.92, 7.0], [-1.92, 1.92, 8.82], [1.92, 5.76, 10.64], [-0.0, 3.84, 10.83], [1.92, 5.76, 13.17], [-0.0, 3.84, 13.37], [-0.0, 3.84, 15.19], [-0.0, 3.84, 17.02], [1.92, 5.76, 17.22], [-0.0, 3.84, 19.56], [1.92, 5.76, 19.76], [1.92, 5.76, 21.58], [1.92, 5.76, 23.41], [-0.0, 3.84, 23.61], [1.93, 5.76, 25.96], [-0.0, 3.85, 26.2], [0.01, 3.83, 28.01], [0.03, 3.68, 29.82], [-1.85, 1.85, 30.11], [0.04, 1.18, 54.73], [0.06, 3.44, 54.3], [0.03, 6.6, 54.3], [1.96, 3.1, 52.91], [-1.88, 3.1, 52.85], [-1.89, 5.08, 51.46], [1.99, 4.95, 51.46], [0.05, 5.0, 49.81], [0.05, 1.16, 49.81], [0.1, 6.92, 48.16], [-0.0, 3.09, 48.16], [-1.88, 3.08, 46.76], [1.97, 3.08, 46.76], [1.97, 5.05, 45.35], [-1.88, 4.95, 45.36], [0.05, 1.16, 43.71], [0.05, 5.0, 43.71], [0.1, 3.08, 42.06], [-0.0, 6.93, 42.06], [1.97, 3.08, 40.66], [-1.88, 3.08, 40.66], [-1.87, 5.05, 39.25], [1.97, 4.95, 39.26], [0.05, 5.0, 37.61], [0.05, 1.16, 37.61], [0.12, 6.92, 35.97], [0.0, 3.1, 35.93], [-1.88, 3.06, 34.53], [2.01, 3.06, 34.57], [2.06, 5.02, 33.13], [-2.05, 4.95, 33.12], [0.01, 4.08, 31.96]], "relaxed_positions_A": [[-3.84, 3.84, 6.71], [-1.92, 5.76, 7.0], [-1.92, 5.76, 8.82], [1.92, 1.92, 10.64], [3.84, 3.84, 10.83], [1.92, 1.92, 13.17], [0.0, 7.68, 13.37], [3.84, 3.84, 15.19], [3.84, 3.84, 17.02], [1.92, 1.92, 17.22], [3.84, 3.84, 19.56], [1.92, 1.92, 19.76], [1.92, 1.92, 21.58], [1.92, 1.92, 23.41], [3.84, 3.84, 23.61], [-1.92, 5.76, 25.95], [0.0, -0.0, 26.06], [0.02, 7.63, 27.89], [0.03, 7.58, 29.68], [-1.94, 5.71, 30.1], [0.01, 3.84, 6.71], [-1.92, 1.92, 7.0], [-1.92, 1.92, 8.82], [1.92, 5.76, 10.64], [-0.0, 3.84, 10.83], [1.92, 5.76, 13.17], [0.0, 3.84, 13.37], [0.0, 3.84, 15.19], [0.0, 3.84, 17.02], [1.92, 5.76, 17.22], [0.0, 3.84, 19.56], [1.92, 5.76, 19.76], [1.92, 5.76, 21.58], [1.92, 5.76, 23.41], [0.0, 3.84, 23.61], [1.93, 5.75, 25.95], [0.0, 3.84, 26.21], [0.01, 3.82, 28.02], [0.04, 3.7, 29.84], [-1.85, 1.85, 30.09], [0.04, 1.18, 54.73], [0.06, 3.45, 54.31], [0.02, 6.6, 54.31], [1.96, 3.1, 52.92], [-1.88, 3.1, 52.85], [-1.9, 5.09, 51.46], [1.99, 4.96, 51.46], [0.05, 5.01, 49.81], [0.05, 1.17, 49.81], [0.09, 6.92, 48.17], [-0.01, 3.09, 48.17], [-1.88, 3.08, 46.76], [1.96, 3.08, 46.76], [1.97, 5.05, 45.36], [-1.88, 4.95, 45.36], [0.05, 1.16, 43.71], [0.05, 5.01, 43.71], [0.09, 3.08, 42.07], [-0.01, 6.93, 42.07], [1.96, 3.08, 40.66], [-1.88, 3.08, 40.66], [-1.87, 5.05, 39.26], [1.96, 4.95, 39.26], [0.05, 5.01, 37.61], [0.05, 1.17, 37.61], [0.11, 6.92, 35.98], [-0.0, 3.1, 35.94], [-1.89, 3.07, 34.54], [2.0, 3.07, 34.57], [2.06, 5.04, 33.14], [-2.05, 4.97, 33.13], [0.0, 4.07, 31.98]], "largest_force_eV_per_A": 0.024}, "notes_on_the_results": {"known_limit": "Our DFT code often warns that a k-mesh, which is shifted off Γ, lacks the crystal's symmetry. For 107 bulk crystals with that warning, the HSE06 gaps were within 0.1 eV of VASP's. Its effect on the slabs is untested. ", "warnings": ["Alone, the slab of Sr₂ZnN₂ has states deep in its gap, as a face that isn't fully reconstructed does. Its bare levels, the dipole and the work may therefore be far from a real surface's, and so may the line-up where the crystals hardly bond.", "Ag₂ZnSnS₄'s bare levels, and so the dipole, are those of its partly filled plane, and may be far from a real surface's. So may the line-up, where the crystals hardly bond.", "In r²SCAN's narrower gaps the two crystals' bands overlap, so charge that passes between them may make the offsets too small."]}, "run_times": ["structure search with the learned potential PET-MAD and D3 (72 atoms): 131 s on 16 vCPUs (AMD EPYC).", "r²SCAN+rVV10 potentials and edges of a bulk crystal in our DFT code, 2 runs (5 to 8 atoms): 4 to 5 s each on 16 vCPUs (AMD EPYC).", "HSE06 band edges of a bulk crystal in our DFT code, 2 runs (5 to 8 atoms): 6 to 12 s each on 16 vCPUs (AMD EPYC).", "r²SCAN+rVV10 relaxation of a slab in our DFT code, 3 runs (32 to 72 atoms): 29 to 346 s each on 16 vCPUs (AMD EPYC).", "r²SCAN+rVV10 single point of a slab in our DFT code, 3 runs (32 to 72 atoms): 34 to 145 s each on 16 vCPUs (Intel Xeon)."]}